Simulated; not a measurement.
{"series": "Slip in L1₂ Al3Sc", "what_changes": "the fault or slip", "about": "These values are gathered from the members' own records, and the series may have further members that aren't given here. A pair of members is compared in the methods that have both. The methods disagree on it if two put it in opposite orders, each by more than any stated margin, and it's otherwise too close to tell if one is within that margin. Signs are counted likewise. A percentage is null where the mean size is within the margin. Agreement between methods doesn't show that they're right.", "quantities": [{"quantity": "the highest energy on the straight path, in mJ/m²", "methods_and_checks": ["r²SCAN relaxed a member in the DFT code, with plane waves and PAW, and any other functional is a single point on that structure, scaled to its own volume but for HSE06 and TASK. The energy of slip hasn't been checked against measurements."], "members": [{"member": "slip by 1/2[1 -1 0] on (1 1 1)", "r2SCAN": 1042.0, "PBEsol": 965.0, "RPBE": 847.0, "LDA": 1021.0}, {"member": "slip by 1/2[1 1 0] on (0 0 1)", "r2SCAN": 1143.0, "PBEsol": 1081.0, "RPBE": 935.0, "LDA": 1129.0}, {"member": "slip by 1/6[1 1 -2] on (1 1 1)", "r2SCAN": 621.0, "PBEsol": 571.0, "RPBE": 500.0, "LDA": 614.0}], "agreement": {"margin": 5.0, "all methods": {"on_each_member's_sign": {"agree": 3, "disagree": 0}, "on_each_pair's_order": {"agree": 3, "disagree": 0}}, "PBEsol against r2SCAN": {"on_each_member's_sign": {"agree": 3, "disagree": 0}, "on_each_pair's_order": {"agree": 3, "disagree": 0}, "mean_difference": -63.0, "mean_absolute_difference_as_percent_of_the_mean_size": 6.7, "mean_absolute_difference_in_changes_between_members_as_percent_of_their_mean_size": 5.2}, "RPBE against r2SCAN": {"on_each_member's_sign": {"agree": 3, "disagree": 0}, "on_each_pair's_order": {"agree": 3, "disagree": 0}, "mean_difference": -175.0, "mean_absolute_difference_as_percent_of_the_mean_size": 18.7, "mean_absolute_difference_in_changes_between_members_as_percent_of_their_mean_size": 16.7}, "LDA against r2SCAN": {"on_each_member's_sign": {"agree": 3, "disagree": 0}, "on_each_pair's_order": {"agree": 3, "disagree": 0}, "mean_difference": -14.0, "mean_absolute_difference_as_percent_of_the_mean_size": 1.5, "mean_absolute_difference_in_changes_between_members_as_percent_of_their_mean_size": 2.7}}}]}